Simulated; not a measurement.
{"series": "Mo clusters on Ru(0001)", "what_changes": "the number of atoms", "about": "These values are gathered from the members' own records, and the series may have further members that aren't given here. A pair of members is compared in the methods that have both. The methods disagree on it if two put it in opposite orders, each by more than any stated margin, and it's otherwise too close to tell if one is within that margin. Signs are counted likewise. A percentage is null where the mean size is within the margin. Agreement between methods doesn't show that they're right.", "quantities": [{"quantity": "binding of the last atom, against a lone adatom, in eV", "methods_and_checks": ["Slab DFT in our DFT code, on the lowest flat and heaped clusters that a search with learned potentials and DFT found. Each semilocal method relaxed those, and any hybrid's or VASP's values are single points. A positive binding is a gain. One that breaks or much stretches a bond of the slab counts as reacted, and is used only where no other was found, or where most clusters react. A cluster is heaped if an atom sits on top of others, or stands over 1.2 Å above one and clearly further from the slab, so an upright one counts. Any other is called flat, and can be tilted, puckered or even three-dimensional. Either may be a saddle. This method missed our own marks against measurements. In r²SCAN+rVV10, dimers' binding on metals had a median error of 47% (0.09 eV; always guessing the measured median gives 34%), too strong in 6 of 14, with the right sign in 10 of 11 changes over 0.1 eV. Lone atoms' binding, nearly all on metals, had a median error of 26% (0.53 eV; always guessing the measured median gives 15%), too strong in 21 of 26, with the right sign in 48 of 62 changes over 0.1 eV. Whether the flat cluster of six is the lower gave the observed wetting in 50 of 59 pairs, and wrongly said 'wets' in 9 and 'does not wet' in 0, while guessing that metals alone are wetted gets 50. No nitride, silica or passivated face was among these. The search can miss a form's lowest cluster, and the slab, its mesh or a sheet's cell can be too small. A search of twice the effort from another seed, on 25 random pairs whose surface mostly stays intact, ended over 0.1 eV lower for 8 of 129 structures and as much higher for 1 (by at most 1.2 eV, or 11% of that one's binding against free atoms). It found 6 forms that the first hadn't, and missed 3. With a denser mesh (and a metal one layer thicker) or a wider sheet, the binding per atom of 12 clusters of four against free atoms moved by at most 0.09 eV (2%). Heaped less flat moved by at most 0.11 eV (10% of its mean size), but for one case whose new search missed the lowest heap, by 2.0 eV."], "members": [{"member": "2 atoms", "r²SCAN+rVV10": -0.21, "RPBE": -0.18, "PBEsol": -0.16}, {"member": "3 atoms", "r²SCAN+rVV10": 0.15, "RPBE": 0.19, "PBEsol": 0.3}, {"member": "4 atoms", "r²SCAN+rVV10": 0.02, "RPBE": 0.02, "PBEsol": 0.13}, {"member": "5 atoms", "r²SCAN+rVV10": 0.29, "RPBE": 0.3, "PBEsol": 0.42}, {"member": "6 atoms", "r²SCAN+rVV10": 0.27, "RPBE": 0.2, "PBEsol": 0.35}], "agreement": {"margin": 0.05, "all methods": {"on_each_member's_sign": {"agree": 4, "disagree": 0, "too_close_to_tell": 1}, "on_each_pair's_order": {"agree": 8, "disagree": 0, "too_close_to_tell": 2}}, "RPBE against r²SCAN+rVV10": {"on_each_member's_sign": {"agree": 4, "disagree": 0, "too_close_to_tell": 1}, "on_each_pair's_order": {"agree": 8, "disagree": 0, "too_close_to_tell": 2}, "mean_difference": 0.002, "mean_absolute_difference_as_percent_of_the_mean_size": 16.0, "mean_absolute_difference_in_changes_between_members_as_percent_of_their_mean_size": 20.0}, "PBEsol against r²SCAN+rVV10": {"on_each_member's_sign": {"agree": 4, "disagree": 0, "too_close_to_tell": 1}, "on_each_pair's_order": {"agree": 8, "disagree": 0, "too_close_to_tell": 2}, "mean_difference": 0.104, "mean_absolute_difference_as_percent_of_the_mean_size": 55.3, "mean_absolute_difference_in_changes_between_members_as_percent_of_their_mean_size": 20.0}}}, {"quantity": "energy per atom over the bulk metal, in eV", "methods_and_checks": ["Slab DFT in our DFT code, on the lowest flat and heaped clusters that a search with learned potentials and DFT found. Each semilocal method relaxed those, and any hybrid's or VASP's values are single points. A positive binding is a gain. One that breaks or much stretches a bond of the slab counts as reacted, and is used only where no other was found, or where most clusters react. A cluster is heaped if an atom sits on top of others, or stands over 1.2 Å above one and clearly further from the slab, so an upright one counts. Any other is called flat, and can be tilted, puckered or even three-dimensional. Either may be a saddle. This method missed our own marks against measurements. In r²SCAN+rVV10, dimers' binding on metals had a median error of 47% (0.09 eV; always guessing the measured median gives 34%), too strong in 6 of 14, with the right sign in 10 of 11 changes over 0.1 eV. Lone atoms' binding, nearly all on metals, had a median error of 26% (0.53 eV; always guessing the measured median gives 15%), too strong in 21 of 26, with the right sign in 48 of 62 changes over 0.1 eV. Whether the flat cluster of six is the lower gave the observed wetting in 50 of 59 pairs, and wrongly said 'wets' in 9 and 'does not wet' in 0, while guessing that metals alone are wetted gets 50. No nitride, silica or passivated face was among these. The search can miss a form's lowest cluster, and the slab, its mesh or a sheet's cell can be too small. A search of twice the effort from another seed, on 25 random pairs whose surface mostly stays intact, ended over 0.1 eV lower for 8 of 129 structures and as much higher for 1 (by at most 1.2 eV, or 11% of that one's binding against free atoms). It found 6 forms that the first hadn't, and missed 3. With a denser mesh (and a metal one layer thicker) or a wider sheet, the binding per atom of 12 clusters of four against free atoms moved by at most 0.09 eV (2%). Heaped less flat moved by at most 0.11 eV (10% of its mean size), but for one case whose new search missed the lowest heap, by 2.0 eV."], "members": [{"member": "2 atoms", "r²SCAN+rVV10": 1.04, "RPBE": 0.95, "PBEsol": 1.09}, {"member": "3 atoms", "r²SCAN+rVV10": 0.96, "RPBE": 0.85, "PBEsol": 0.97}, {"member": "4 atoms", "r²SCAN+rVV10": 0.95, "RPBE": 0.85, "PBEsol": 0.95}, {"member": "5 atoms", "r²SCAN+rVV10": 0.88, "RPBE": 0.79, "PBEsol": 0.87}, {"member": "6 atoms", "r²SCAN+rVV10": 0.85, "RPBE": 0.77, "PBEsol": 0.84}], "agreement": {"margin": 0.04, "all methods": {"on_each_member's_sign": {"agree": 5, "disagree": 0}, "on_each_pair's_order": {"agree": 8, "disagree": 0, "too_close_to_tell": 2}}, "RPBE against r²SCAN+rVV10": {"on_each_member's_sign": {"agree": 5, "disagree": 0}, "on_each_pair's_order": {"agree": 8, "disagree": 0, "too_close_to_tell": 2}, "mean_difference": -0.094, "mean_absolute_difference_as_percent_of_the_mean_size": 10.0, "mean_absolute_difference_in_changes_between_members_as_percent_of_their_mean_size": 15.2}, "PBEsol against r²SCAN+rVV10": {"on_each_member's_sign": {"agree": 5, "disagree": 0}, "on_each_pair's_order": {"agree": 8, "disagree": 0, "too_close_to_tell": 2}, "mean_difference": 0.008, "mean_absolute_difference_as_percent_of_the_mean_size": 1.7, "mean_absolute_difference_in_changes_between_members_as_percent_of_their_mean_size": 30.4}}}, {"quantity": "heaped less flat, for the whole cluster (positive if flat is lower), in eV", "methods_and_checks": ["Slab DFT in our DFT code, on the lowest flat and heaped clusters that a search with learned potentials and DFT found. Each semilocal method relaxed those, and any hybrid's or VASP's values are single points. A positive binding is a gain. One that breaks or much stretches a bond of the slab counts as reacted, and is used only where no other was found, or where most clusters react. A cluster is heaped if an atom sits on top of others, or stands over 1.2 Å above one and clearly further from the slab, so an upright one counts. Any other is called flat, and can be tilted, puckered or even three-dimensional. Either may be a saddle. This method missed our own marks against measurements. In r²SCAN+rVV10, dimers' binding on metals had a median error of 47% (0.09 eV; always guessing the measured median gives 34%), too strong in 6 of 14, with the right sign in 10 of 11 changes over 0.1 eV. Lone atoms' binding, nearly all on metals, had a median error of 26% (0.53 eV; always guessing the measured median gives 15%), too strong in 21 of 26, with the right sign in 48 of 62 changes over 0.1 eV. Whether the flat cluster of six is the lower gave the observed wetting in 50 of 59 pairs, and wrongly said 'wets' in 9 and 'does not wet' in 0, while guessing that metals alone are wetted gets 50. No nitride, silica or passivated face was among these. The search can miss a form's lowest cluster, and the slab, its mesh or a sheet's cell can be too small. A search of twice the effort from another seed, on 25 random pairs whose surface mostly stays intact, ended over 0.1 eV lower for 8 of 129 structures and as much higher for 1 (by at most 1.2 eV, or 11% of that one's binding against free atoms). It found 6 forms that the first hadn't, and missed 3. With a denser mesh (and a metal one layer thicker) or a wider sheet, the binding per atom of 12 clusters of four against free atoms moved by at most 0.09 eV (2%). Heaped less flat moved by at most 0.11 eV (10% of its mean size), but for one case whose new search missed the lowest heap, by 2.0 eV."], "members": [{"member": "4 atoms", "r²SCAN+rVV10": 1.09, "RPBE": 0.83, "PBEsol": 1.08}, {"member": "5 atoms", "r²SCAN+rVV10": 1.33, "RPBE": 1.22, "PBEsol": 1.33}, {"member": "6 atoms", "r²SCAN+rVV10": 1.22, "RPBE": 0.95, "PBEsol": 1.19}], "agreement": {"margin": 0.05, "all methods": {"on_each_member's_sign": {"agree": 3, "disagree": 0}, "on_each_pair's_order": {"agree": 3, "disagree": 0}}, "RPBE against r²SCAN+rVV10": {"on_each_member's_sign": {"agree": 3, "disagree": 0}, "on_each_pair's_order": {"agree": 3, "disagree": 0}, "mean_difference": -0.213, "mean_absolute_difference_as_percent_of_the_mean_size": 17.6, "mean_absolute_difference_in_changes_between_members_as_percent_of_their_mean_size": 66.7}, "PBEsol against r²SCAN+rVV10": {"on_each_member's_sign": {"agree": 3, "disagree": 0}, "on_each_pair's_order": {"agree": 3, "disagree": 0}, "mean_difference": -0.0133, "mean_absolute_difference_as_percent_of_the_mean_size": 1.1, "mean_absolute_difference_in_changes_between_members_as_percent_of_their_mean_size": 12.5}}}]}